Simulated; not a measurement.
{"formula": "FrCaH3", "space_group": "Pm-3m", "property": "effective masses", "method": {"name": "r²SCAN without spin–orbit coupling or phonons, as the bare bands' conductivity masses, averaged over each edge's carriers at 300 K", "program": "The DFT code and BoltzTraP2 26.3.1", "known_error": "In our tests against HSE06 with spin–orbit coupling, r²SCAN's mean masses were 8% off for the electrons of 12 semiconductors and 13% off for the holes of nine, which were mostly too light."}, "notes": ["The distance to the next band is the least at one k-point, among the states within 0.1 eV of the edge.", "Spin–orbit coupling on its heavy atoms can change the masses markedly.", "Spin–orbit coupling splits a degenerate valence top, and in our tests on nine cubic crystals made the holes' density-of-states mass 1.8 times lighter.", "The remaining notes are on the crystal's structure and ground state.", "Rough estimates, from structures that learned potentials relaxed, put some other structures of this formula higher, and DFT didn't calculate them.", "Nearly all the compounds of Fr from which the hull is built are copies of like elements' compounds, so a missing competing phase is likelier than usual.", "The gap in r²SCAN is typically 20 to 30% too narrow, by our tests.", "With spin–orbit coupling a gap in r²SCAN is usually too narrow, so it needn't be nearer the real one than the gap without."], "values": {"electron_mass_mₑ": 0.42, "electron_density_of_states_mass_mₑ": 0.86, "effective_density_of_conduction_states_at_300_K_per_cm3": 2e+19, "conduction_bottom_at": "M", "distance_to_the_next_conduction_band_eV": 1.5, "hole_mass_mₑ": 0.85, "hole_density_of_states_mass_mₑ": 3.1, "effective_density_of_valence_states_at_300_K_per_cm3": 1.4e+20, "valence_top_at": "M", "distance_to_the_next_valence_band_eV": 0.0}, "structure": {"cell": {"a": 4.645}, "sites": [["Fr", "1a", 0, 0, 0], ["Ca", "1b", 0.5, 0.5, 0.5], ["H", "3c", 0, 0.5, 0.5]], "relaxed_in": "r²SCAN", "starting_structure": "a guess, made by putting other elements into another crystal's structure, with its cell estimated from like compounds, by learned potentials and a fit to DFT's volumes"}, "ground_state": {"method": "r²SCAN", "program": "dft", "energy_above_hull_meV_per_atom": 13, "magnetic_order": "none"}, "notes_on_the_results": {"notes": ["Two bands meet at the valence top, to within 5 meV."]}, "run_times": {"this_property": ["r²SCAN single point with band energies, 6 runs (5 atoms, 5×5×5 k-mesh): from 3 s (bands at 28 k-points) to 9 s (bands at 320 k-points) on 4 vCPUs (AMD EPYC), summing to 32 s.", "BoltzTraP2, band interpolation and Boltzmann transport (5 atoms, 3 bands, 308 irreducible k-points): 11 s on 4 vCPUs (Intel Xeon).", "Together these used 2.9 vCPU-minutes."]}}